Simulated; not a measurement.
{"material": "amorphous Si₇₈Al₂₂ oxide", "family": "silicate, aluminate and oxynitride glasses", "design": {"Al": 22, "Mg": 0, "Sr": 0, "La": 0, "Y": 0, "Sc": 0, "Ta": 0, "Ti": 0, "nitrogen": 0}, "nominal_atomic_percent": {"Si": 26.99, "Al": 7.61, "O": 65.4}, "method": "One small cell of this glass, which a learned potential quenched from the melt. r²SCAN in the DFT code relaxed the atoms without spin, in a cell whose volume the potential had set, and HSE06 was run on the result. A gap lies between a cell's highest filled and lowest empty levels at Γ, so tail and defect states count. The formation energy is from the elements' crystals and O₂ and N₂ molecules, with no correction. The quench is many orders of magnitude faster than any real melt's, and the glass has no hydrogen or pores, so a deposited film may be denser or lighter. This composition may crystallise or unmix when it is really melted.", "check_against_measurements": "None of these values has been checked against measurements.", "atoms_in_the_cell": {"Al": 6, "O": 53, "Si": 22}, "shows_crystalline_order": false, "formation_energy_ev_per_atom": -2.923, "r2scan_gap_ev": 5.241, "hse06_gap_ev": 6.354, "relaxation": {"converged": true, "steps": 4, "energy_change_ev": -0.06, "largest_force_left_ev_per_angstrom": 0.043}, "structure_from_the_learned_potential": {"cubic_cell_side_angstrom": 10.615, "positions_angstrom": {"Al": [[2.995, 8.503, 0.672], [2.171, 2.794, 6.194], [8.551, 2.46, 2.63], [9.293, 0.069, 6.637], [7.503, 0.828, 0.573], [2.069, 0.988, 0.011]], "O": [[4.631, 8.246, 1.195], [5.615, 5.763, 7.616], [3.04, 1.446, 5.614], [10.375, 3.03, 9.69], [1.313, 10.443, 3.515], [4.77, 7.808, 3.846], [3.767, 0.681, 3.18], [0.35, 6.644, 0.974], [9.631, 9.32, 3.751], [2.573, 7.313, 2.163], [4.551, 3.363, 1.092], [9.121, 5.136, 10.469], [8.795, 9.603, 7.871], [8.428, 2.529, 0.8], [8.11, 0.644, 2.474], [0.194, 10.232, 5.947], [4.821, 10.067, 5.232], [6.057, 7.909, 6.1], [1.776, 1.718, 1.604], [8.314, 0.447, 5.215], [3.51, 1.604, 9.965], [5.456, 1.964, 4.859], [2.23, 7.463, 7.246], [6.059, 1.572, 0.011], [4.924, 3.575, 9.038], [9.247, 7.771, 9.891], [2.441, 10.092, 1.092], [8.121, 6.403, 6.646], [0.802, 0.716, 9.457], [1.131, 3.614, 5.09], [1.417, 2.586, 7.687], [7.353, 3.031, 6.305], [6.967, 9.22, 3.885], [7.006, 7.869, 8.592], [7.326, 3.195, 3.572], [7.861, 9.994, 10.302], [9.371, 4.904, 4.746], [3.184, 5.546, 8.723], [4.739, 5.736, 2.198], [1.337, 8.167, 4.752], [9.501, 1.707, 7.551], [5.589, 4.625, 5.039], [9.504, 4.308, 7.249], [3.657, 4.062, 6.587], [2.961, 6.079, 5.161], [2.404, 4.859, 1.372], [7.897, 3.243, 8.953], [0.618, 6.203, 9.051], [3.552, 3.997, 3.649], [2.491, 7.891, 9.809], [0.785, 5.492, 3.296], [0.266, 6.314, 6.198], [10.087, 3.094, 3.038]], "Si": [[2.315, 0.491, 2.473], [9.454, 5.565, 6.214], [4.784, 2.496, 10.316], [0.462, 9.532, 4.537], [3.956, 4.778, 5.045], [8.936, 3.543, 10.189], [4.403, 4.738, 8.056], [8.254, 10.216, 3.83], [0.299, 1.963, 8.596], [0.071, 4.19, 4.036], [10.106, 6.443, 10.208], [8.475, 3.094, 7.439], [1.701, 6.977, 5.791], [8.22, 8.854, 9.178], [6.467, 3.21, 4.909], [5.682, 8.775, 4.789], [1.453, 6.039, 1.958], [6.702, 6.973, 7.264], [4.319, 7.267, 2.416], [3.812, 4.387, 2.062], [2.118, 6.787, 8.721], [4.25, 0.901, 4.741]]}}, "structure_relaxed_by_dft": {"cubic_cell_side_angstrom": 10.615, "positions_angstrom": {"Al": [[3.025, 8.504, 0.673], [2.162, 2.763, 6.2], [8.552, 2.482, 2.622], [9.294, 0.072, 6.629], [7.477, 0.815, 0.578], [2.046, 0.987, 0.02]], "O": [[4.656, 8.251, 1.212], [5.619, 5.761, 7.604], [3.025, 1.412, 5.612], [10.373, 3.029, 9.695], [1.351, 10.422, 3.506], [4.77, 7.814, 3.851], [3.783, 0.699, 3.176], [0.341, 6.648, 0.99], [9.636, 9.354, 3.748], [2.581, 7.319, 2.158], [4.516, 3.353, 1.095], [9.126, 5.141, 10.471], [8.808, 9.603, 7.867], [8.415, 2.543, 0.793], [8.09, 0.664, 2.469], [0.208, 10.276, 5.937], [4.835, 10.069, 5.233], [6.096, 7.916, 6.085], [1.784, 1.722, 1.611], [8.306, 0.453, 5.21], [3.479, 1.609, 9.951], [5.453, 1.968, 4.859], [2.215, 7.468, 7.254], [6.036, 1.569, 0.014], [4.922, 3.571, 9.033], [9.262, 7.77, 9.868], [2.471, 10.103, 1.074], [8.134, 6.395, 6.65], [0.777, 0.7, 9.469], [1.108, 3.58, 5.096], [1.425, 2.578, 7.71], [7.348, 3.052, 6.31], [6.968, 9.232, 3.864], [7.013, 7.865, 8.587], [7.332, 3.205, 3.579], [7.85, 9.989, 10.297], [9.357, 4.874, 4.746], [3.185, 5.533, 8.709], [4.724, 5.727, 2.23], [1.325, 8.173, 4.77], [9.497, 1.71, 7.561], [5.583, 4.634, 5.02], [9.515, 4.305, 7.255], [3.656, 4.043, 6.567], [2.956, 6.074, 5.166], [2.393, 4.867, 1.379], [7.893, 3.255, 8.958], [0.631, 6.194, 9.071], [3.532, 3.978, 3.652], [2.517, 7.867, 9.822], [0.784, 5.492, 3.312], [0.269, 6.292, 6.191], [10.099, 3.097, 3.012]], "Si": [[2.342, 0.491, 2.466], [9.453, 5.548, 6.207], [4.754, 2.494, 10.315], [0.469, 9.553, 4.536], [3.949, 4.769, 5.036], [8.937, 3.554, 10.187], [4.409, 4.734, 8.039], [8.251, 10.231, 3.83], [0.299, 1.96, 8.607], [0.065, 4.187, 4.034], [10.114, 6.448, 10.216], [8.472, 3.1, 7.448], [1.69, 6.982, 5.802], [8.226, 8.859, 9.169], [6.466, 3.218, 4.908], [5.695, 8.782, 4.781], [1.456, 6.048, 1.974], [6.714, 6.975, 7.255], [4.328, 7.269, 2.421], [3.794, 4.383, 2.068], [2.124, 6.779, 8.724], [4.251, 0.895, 4.743]]}}, "run_times": ["a learned potential's quench at 7 K/ps in LAMMPS, 4 melts to a run, 4 runs (399 to 401 atoms): 3,013 to 4,747 s each on 4 vCPUs (AMD EPYC).", "a learned potential's quench of 6 small cells in LAMMPS (81 atoms): 221 s on 4 vCPUs (AMD EPYC).", "r²SCAN relaxation, 6 runs (78 to 81 atoms): 23 to 43 s each on 16 vCPUs (AMD EPYC).", "r²SCAN single point, 6 runs (78 to 81 atoms): 6 to 9 s each on 16 vCPUs (AMD EPYC).", "HSE06 single point, 6 runs (78 to 81 atoms): 12 to 26 s each on 16 vCPUs (AMD EPYC)."]}